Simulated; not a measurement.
{"series": "Diffusion of Hf along interfaces of Cu (fcc)", "what_changes": "the liner or cap", "about": "These values are gathered from the members' own records, and the series may have further members that aren't given here. A pair of members is compared in the methods that have both. The methods disagree on it if two put it in opposite orders, each by more than any stated margin, and it's otherwise too close to tell if one is within that margin. Signs are counted likewise. A percentage is null where the mean size is within the margin. Agreement between methods doesn't show that they're right.", "quantities": [{"quantity": "activation energy in the easiest direction, in eV", "methods_and_checks": ["r²SCAN forms and saddles in the DFT code, from a learned potential's search, with the other methods as single points on those structures, scaled to their own lattices. They're at 0 K, with one defect in a small periodic cell. Each activation energy counts from the lowest state in its own cell, so an interface that binds the mover can have a higher one than the crystal and still carry more. H, B, C, N and O were made to travel only as interstitials. Guests weren't tried inside the liner or cap. This sort missed its lab check, of activation energies along wires' interfaces. Differences between liners or caps were off by 0.39 eV, or 128% of their measured size. Real liners and caps are often amorphous, and ours are crystals."], "members": [{"member": "coincidence interface of Cu(111) with N-terminated TiN(111)", "note": "For Hf on a site, at the interface: in its lowest form the two sides have sheared by 0.5 Å, which one defect couldn't do to a wide interface, so its energy depends on the cell's coverage. For Hf in place of Cu, with one Cu vacancy, at the interface: in this narrow cell it can travel through its periodic image, by a closed row of displaced atoms or by leaving a part of itself behind, which is no lone defect's route. Such forms, and the hops whose proposed paths do so, were set aside. For Hf in place of Cu, with one Cu vacancy, at the interface: in its lowest form the two sides have sheared by 0.4 Å, which one defect couldn't do to a wide interface, so its energy depends on the cell's coverage. For Hf as an interstitial, or on a site beside an interstitial Cu atom, at the interface: in this narrow cell it can travel through its periodic image, by a closed row of displaced atoms or by leaving a part of itself behind, which is no lone defect's route. Such forms, and the hops whose proposed paths do so, were set aside. For Hf as an interstitial, or on a site beside an interstitial Cu atom, at the interface: in its lowest form the two sides have sheared by 0.5 Å, which one defect couldn't do to a wide interface, so its energy depends on the cell's coverage.", "r²SCAN": 1.66, "PBEsol": 1.67, "RPBE": 1.75}, {"member": "coincidence interface of Cu(111) with N-terminated WC-type TaN(0001)", "note": "For Hf on a site, at the interface: in its lowest form the two sides have sheared by 0.5 Å, which one defect couldn't do to a wide interface, so its energy depends on the cell's coverage. For Hf in place of Cu, with one Cu vacancy, at the interface: its highest hop along [-101] moves 10 atoms at once, by 13.1 Å in all, in a cell only 8.8 Å wide, so its barrier may depend on that width.", "r²SCAN": 1.69, "PBEsol": 1.72, "RPBE": 1.7}, {"member": "coincidence interface of Cu(111) with Ru(0001)", "note": "This cell has three times the area of our usual one for this interface, in which a defect can join its own image, so other movers' values in that one aren't strictly comparable.", "r²SCAN": 1.49, "PBEsol": 1.6, "RPBE": 1.34}, {"member": "coincidence interface of Cu(111) with Si-terminated 3C-SiC(111)", "note": "For Hf in place of Cu, with one Cu vacancy, at the interface: in this narrow cell it can travel through its periodic image, by a closed row of displaced atoms or by leaving a part of itself behind, which is no lone defect's route. Such forms, and the hops whose proposed paths do so, were set aside. ", "r²SCAN": 2.1, "PBEsol": 2.19, "RPBE": 1.85}, {"member": "coincidence interface of Cu(111) with Ta-terminated WC-type TaN(0001)", "note": "For Hf in place of Cu, with one Cu vacancy, at the interface: its highest hop along [-101] moves 8 atoms at once, by 9.8 Å in all, in a cell only 8.8 Å wide, so its barrier may depend on that width.", "r²SCAN": 0.94, "PBEsol": 1.05, "RPBE": 0.82}, {"member": "coincidence interface of Cu(111) with Ti-terminated TiN(111)", "note": "For Hf in place of Cu, with one Cu vacancy, at the interface: in this narrow cell it can travel through its periodic image, by a closed row of displaced atoms or by leaving a part of itself behind, which is no lone defect's route. Such forms, and the hops whose proposed paths do so, were set aside, though one such form lies 0.09 eV lower in r²SCAN, at the relaxations' settings. ", "r²SCAN": 1.22, "PBEsol": 1.35, "RPBE": 1.15}, {"member": "coincidence interface of Cu(111) with bcc Ta(110)", "note": "For Hf in place of Cu, with one Cu vacancy, at the interface: in this narrow cell it can travel through its periodic image, by a closed row of displaced atoms or by leaving a part of itself behind, which is no lone defect's route. Such forms, and the hops whose proposed paths do so, were set aside, though one such form lies 0.45 eV lower in r²SCAN, at the relaxations' settings. ", "r²SCAN": 1.67, "PBEsol": 1.79, "RPBE": 1.48}], "agreement": {"margin": 0.05, "all methods": {"on_each_member's_sign": {"agree": 7, "disagree": 0}, "on_each_pair's_order": {"agree": 18, "disagree": 2, "too_close_to_tell": 1}}, "PBEsol against r²SCAN": {"on_each_member's_sign": {"agree": 7, "disagree": 0}, "on_each_pair's_order": {"agree": 18, "disagree": 0, "too_close_to_tell": 3}, "mean_difference": 0.0857, "mean_absolute_difference_as_percent_of_the_mean_size": 5.6, "mean_absolute_difference_in_changes_between_members_as_percent_of_their_mean_size": 12.2}, "RPBE against r²SCAN": {"on_each_member's_sign": {"agree": 7, "disagree": 0}, "on_each_pair's_order": {"agree": 18, "disagree": 0, "too_close_to_tell": 3}, "mean_difference": -0.0971, "mean_absolute_difference_as_percent_of_the_mean_size": 8.2, "mean_absolute_difference_in_changes_between_members_as_percent_of_their_mean_size": 32.6}}}, {"quantity": "segregation energy of the lowest state, in eV (negative where it's bound)", "methods_and_checks": ["r²SCAN forms and saddles in the DFT code, from a learned potential's search, with the other methods as single points on those structures, scaled to their own lattices. They're at 0 K, with one defect in a small periodic cell. Each activation energy counts from the lowest state in its own cell, so an interface that binds the mover can have a higher one than the crystal and still carry more. H, B, C, N and O were made to travel only as interstitials. Guests weren't tried inside the liner or cap. This sort missed its lab check, of activation energies along wires' interfaces. Differences between liners or caps were off by 0.39 eV, or 128% of their measured size. Real liners and caps are often amorphous, and ours are crystals."], "members": [{"member": "coincidence interface of Cu(111) with N-terminated TiN(111)", "note": "For Hf on a site, at the interface: in its lowest form the two sides have sheared by 0.5 Å, which one defect couldn't do to a wide interface, so its energy depends on the cell's coverage. For Hf in place of Cu, with one Cu vacancy, at the interface: in this narrow cell it can travel through its periodic image, by a closed row of displaced atoms or by leaving a part of itself behind, which is no lone defect's route. Such forms, and the hops whose proposed paths do so, were set aside. For Hf in place of Cu, with one Cu vacancy, at the interface: in its lowest form the two sides have sheared by 0.4 Å, which one defect couldn't do to a wide interface, so its energy depends on the cell's coverage. For Hf as an interstitial, or on a site beside an interstitial Cu atom, at the interface: in this narrow cell it can travel through its periodic image, by a closed row of displaced atoms or by leaving a part of itself behind, which is no lone defect's route. Such forms, and the hops whose proposed paths do so, were set aside. For Hf as an interstitial, or on a site beside an interstitial Cu atom, at the interface: in its lowest form the two sides have sheared by 0.5 Å, which one defect couldn't do to a wide interface, so its energy depends on the cell's coverage.", "r²SCAN": -2.79, "PBEsol": -2.75, "RPBE": -2.99}, {"member": "coincidence interface of Cu(111) with N-terminated WC-type TaN(0001)", "note": "For Hf on a site, at the interface: in its lowest form the two sides have sheared by 0.5 Å, which one defect couldn't do to a wide interface, so its energy depends on the cell's coverage. For Hf in place of Cu, with one Cu vacancy, at the interface: its highest hop along [-101] moves 10 atoms at once, by 13.1 Å in all, in a cell only 8.8 Å wide, so its barrier may depend on that width.", "r²SCAN": -3.11, "PBEsol": -2.96, "RPBE": -3.08}, {"member": "coincidence interface of Cu(111) with Ru(0001)", "note": "This cell has three times the area of our usual one for this interface, in which a defect can join its own image, so other movers' values in that one aren't strictly comparable.", "r²SCAN": -0.96, "PBEsol": -0.89, "RPBE": -0.97}, {"member": "coincidence interface of Cu(111) with Si-terminated 3C-SiC(111)", "note": "For Hf in place of Cu, with one Cu vacancy, at the interface: in this narrow cell it can travel through its periodic image, by a closed row of displaced atoms or by leaving a part of itself behind, which is no lone defect's route. Such forms, and the hops whose proposed paths do so, were set aside. ", "r²SCAN": -0.94, "PBEsol": -0.88, "RPBE": -0.9}, {"member": "coincidence interface of Cu(111) with Ta-terminated WC-type TaN(0001)", "note": "For Hf in place of Cu, with one Cu vacancy, at the interface: its highest hop along [-101] moves 8 atoms at once, by 9.8 Å in all, in a cell only 8.8 Å wide, so its barrier may depend on that width.", "r²SCAN": -0.16, "PBEsol": -0.1, "RPBE": -0.27}, {"member": "coincidence interface of Cu(111) with Ti-terminated TiN(111)", "note": "For Hf in place of Cu, with one Cu vacancy, at the interface: in this narrow cell it can travel through its periodic image, by a closed row of displaced atoms or by leaving a part of itself behind, which is no lone defect's route. Such forms, and the hops whose proposed paths do so, were set aside, though one such form lies 0.09 eV lower in r²SCAN, at the relaxations' settings. ", "r²SCAN": -0.05, "PBEsol": -0.04, "RPBE": -0.13}, {"member": "coincidence interface of Cu(111) with bcc Ta(110)", "note": "For Hf in place of Cu, with one Cu vacancy, at the interface: in this narrow cell it can travel through its periodic image, by a closed row of displaced atoms or by leaving a part of itself behind, which is no lone defect's route. Such forms, and the hops whose proposed paths do so, were set aside, though one such form lies 0.45 eV lower in r²SCAN, at the relaxations' settings. ", "r²SCAN": -0.38, "PBEsol": -0.37, "RPBE": -0.42}], "agreement": {"margin": 0.05, "all methods": {"on_each_member's_sign": {"agree": 6, "disagree": 0, "too_close_to_tell": 1}, "on_each_pair's_order": {"agree": 20, "disagree": 0, "too_close_to_tell": 1}}, "PBEsol against r²SCAN": {"on_each_member's_sign": {"agree": 6, "disagree": 0, "too_close_to_tell": 1}, "on_each_pair's_order": {"agree": 20, "disagree": 0, "too_close_to_tell": 1}, "mean_difference": 0.0571, "mean_absolute_difference_as_percent_of_the_mean_size": 4.8, "mean_absolute_difference_in_changes_between_members_as_percent_of_their_mean_size": 3.7}, "RPBE against r²SCAN": {"on_each_member's_sign": {"agree": 6, "disagree": 0, "too_close_to_tell": 1}, "on_each_pair's_order": {"agree": 20, "disagree": 0, "too_close_to_tell": 1}, "mean_difference": -0.0529, "mean_absolute_difference_as_percent_of_the_mean_size": 6.1, "mean_absolute_difference_in_changes_between_members_as_percent_of_their_mean_size": 7.1}}}, {"quantity": "activation energy in the easiest direction less the perfect crystal's, in eV", "methods_and_checks": ["r²SCAN forms and saddles in the DFT code, from a learned potential's search, with the other methods as single points on those structures, scaled to their own lattices. They're at 0 K, with one defect in a small periodic cell. Each activation energy counts from the lowest state in its own cell, so an interface that binds the mover can have a higher one than the crystal and still carry more. H, B, C, N and O were made to travel only as interstitials. Guests weren't tried inside the liner or cap. This sort missed its lab check, of activation energies along wires' interfaces. Differences between liners or caps were off by 0.39 eV, or 128% of their measured size. Real liners and caps are often amorphous, and ours are crystals."], "members": [{"member": "coincidence interface of Cu(111) with N-terminated TiN(111)", "note": "For Hf on a site, at the interface: in its lowest form the two sides have sheared by 0.5 Å, which one defect couldn't do to a wide interface, so its energy depends on the cell's coverage. For Hf in place of Cu, with one Cu vacancy, at the interface: in this narrow cell it can travel through its periodic image, by a closed row of displaced atoms or by leaving a part of itself behind, which is no lone defect's route. Such forms, and the hops whose proposed paths do so, were set aside. For Hf in place of Cu, with one Cu vacancy, at the interface: in its lowest form the two sides have sheared by 0.4 Å, which one defect couldn't do to a wide interface, so its energy depends on the cell's coverage. For Hf as an interstitial, or on a site beside an interstitial Cu atom, at the interface: in this narrow cell it can travel through its periodic image, by a closed row of displaced atoms or by leaving a part of itself behind, which is no lone defect's route. Such forms, and the hops whose proposed paths do so, were set aside. For Hf as an interstitial, or on a site beside an interstitial Cu atom, at the interface: in its lowest form the two sides have sheared by 0.5 Å, which one defect couldn't do to a wide interface, so its energy depends on the cell's coverage.", "r²SCAN": 0.02, "PBEsol": -0.08, "RPBE": 0.3}, {"member": "coincidence interface of Cu(111) with N-terminated WC-type TaN(0001)", "note": "For Hf on a site, at the interface: in its lowest form the two sides have sheared by 0.5 Å, which one defect couldn't do to a wide interface, so its energy depends on the cell's coverage. For Hf in place of Cu, with one Cu vacancy, at the interface: its highest hop along [-101] moves 10 atoms at once, by 13.1 Å in all, in a cell only 8.8 Å wide, so its barrier may depend on that width.", "r²SCAN": 0.05, "PBEsol": -0.03, "RPBE": 0.25}, {"member": "coincidence interface of Cu(111) with Ru(0001)", "note": "This cell has three times the area of our usual one for this interface, in which a defect can join its own image, so other movers' values in that one aren't strictly comparable.", "r²SCAN": -0.16, "PBEsol": -0.15, "RPBE": -0.11}, {"member": "coincidence interface of Cu(111) with Si-terminated 3C-SiC(111)", "note": "For Hf in place of Cu, with one Cu vacancy, at the interface: in this narrow cell it can travel through its periodic image, by a closed row of displaced atoms or by leaving a part of itself behind, which is no lone defect's route. Such forms, and the hops whose proposed paths do so, were set aside. ", "r²SCAN": 0.45, "PBEsol": 0.44, "RPBE": 0.4}, {"member": "coincidence interface of Cu(111) with Ta-terminated WC-type TaN(0001)", "note": "For Hf in place of Cu, with one Cu vacancy, at the interface: its highest hop along [-101] moves 8 atoms at once, by 9.8 Å in all, in a cell only 8.8 Å wide, so its barrier may depend on that width.", "r²SCAN": -0.7, "PBEsol": -0.69, "RPBE": -0.63}, {"member": "coincidence interface of Cu(111) with Ti-terminated TiN(111)", "note": "For Hf in place of Cu, with one Cu vacancy, at the interface: in this narrow cell it can travel through its periodic image, by a closed row of displaced atoms or by leaving a part of itself behind, which is no lone defect's route. Such forms, and the hops whose proposed paths do so, were set aside, though one such form lies 0.09 eV lower in r²SCAN, at the relaxations' settings. ", "r²SCAN": -0.43, "PBEsol": -0.4, "RPBE": -0.3}, {"member": "coincidence interface of Cu(111) with bcc Ta(110)", "note": "For Hf in place of Cu, with one Cu vacancy, at the interface: in this narrow cell it can travel through its periodic image, by a closed row of displaced atoms or by leaving a part of itself behind, which is no lone defect's route. Such forms, and the hops whose proposed paths do so, were set aside, though one such form lies 0.45 eV lower in r²SCAN, at the relaxations' settings. ", "r²SCAN": 0.03, "PBEsol": 0.04, "RPBE": 0.03}], "agreement": {"margin": 0.05, "all methods": {"on_each_member's_sign": {"agree": 4, "disagree": 1, "too_close_to_tell": 2}, "on_each_pair's_order": {"agree": 18, "disagree": 2, "too_close_to_tell": 1}}, "PBEsol against r²SCAN": {"on_each_member's_sign": {"agree": 4, "disagree": 0, "too_close_to_tell": 3}, "on_each_pair's_order": {"agree": 18, "disagree": 0, "too_close_to_tell": 3}, "mean_difference": -0.0186, "mean_absolute_difference_as_percent_of_the_mean_size": 13.6, "mean_absolute_difference_in_changes_between_members_as_percent_of_their_mean_size": 12.8}, "RPBE against r²SCAN": {"on_each_member's_sign": {"agree": 4, "disagree": 0, "too_close_to_tell": 3}, "on_each_pair's_order": {"agree": 18, "disagree": 0, "too_close_to_tell": 3}, "mean_difference": 0.0971, "mean_absolute_difference_as_percent_of_the_mean_size": 42.4, "mean_absolute_difference_in_changes_between_members_as_percent_of_their_mean_size": 32.0}}}, {"quantity": "activation energy of that mover's dilute flux in the easiest direction less the perfect crystal's, in eV (with the segregation energy counted)", "methods_and_checks": ["r²SCAN forms and saddles in the DFT code, from a learned potential's search, with the other methods as single points on those structures, scaled to their own lattices. They're at 0 K, with one defect in a small periodic cell. Each activation energy counts from the lowest state in its own cell, so an interface that binds the mover can have a higher one than the crystal and still carry more. H, B, C, N and O were made to travel only as interstitials. Guests weren't tried inside the liner or cap. This sort missed its lab check, of activation energies along wires' interfaces. Differences between liners or caps were off by 0.39 eV, or 128% of their measured size. Real liners and caps are often amorphous, and ours are crystals."], "members": [{"member": "coincidence interface of Cu(111) with N-terminated TiN(111)", "note": "For Hf on a site, at the interface: in its lowest form the two sides have sheared by 0.5 Å, which one defect couldn't do to a wide interface, so its energy depends on the cell's coverage. For Hf in place of Cu, with one Cu vacancy, at the interface: in this narrow cell it can travel through its periodic image, by a closed row of displaced atoms or by leaving a part of itself behind, which is no lone defect's route. Such forms, and the hops whose proposed paths do so, were set aside. For Hf in place of Cu, with one Cu vacancy, at the interface: in its lowest form the two sides have sheared by 0.4 Å, which one defect couldn't do to a wide interface, so its energy depends on the cell's coverage. For Hf as an interstitial, or on a site beside an interstitial Cu atom, at the interface: in this narrow cell it can travel through its periodic image, by a closed row of displaced atoms or by leaving a part of itself behind, which is no lone defect's route. Such forms, and the hops whose proposed paths do so, were set aside. For Hf as an interstitial, or on a site beside an interstitial Cu atom, at the interface: in its lowest form the two sides have sheared by 0.5 Å, which one defect couldn't do to a wide interface, so its energy depends on the cell's coverage.", "r²SCAN": -2.77, "PBEsol": -2.82, "RPBE": -2.69}, {"member": "coincidence interface of Cu(111) with N-terminated WC-type TaN(0001)", "note": "For Hf on a site, at the interface: in its lowest form the two sides have sheared by 0.5 Å, which one defect couldn't do to a wide interface, so its energy depends on the cell's coverage. For Hf in place of Cu, with one Cu vacancy, at the interface: its highest hop along [-101] moves 10 atoms at once, by 13.1 Å in all, in a cell only 8.8 Å wide, so its barrier may depend on that width.", "r²SCAN": -3.06, "PBEsol": -2.98, "RPBE": -2.83}, {"member": "coincidence interface of Cu(111) with Ru(0001)", "note": "This cell has three times the area of our usual one for this interface, in which a defect can join its own image, so other movers' values in that one aren't strictly comparable.", "r²SCAN": -1.12, "PBEsol": -1.04, "RPBE": -1.08}, {"member": "coincidence interface of Cu(111) with Si-terminated 3C-SiC(111)", "note": "For Hf in place of Cu, with one Cu vacancy, at the interface: in this narrow cell it can travel through its periodic image, by a closed row of displaced atoms or by leaving a part of itself behind, which is no lone defect's route. Such forms, and the hops whose proposed paths do so, were set aside. ", "r²SCAN": -0.48, "PBEsol": -0.44, "RPBE": -0.5}, {"member": "coincidence interface of Cu(111) with Ta-terminated WC-type TaN(0001)", "note": "For Hf in place of Cu, with one Cu vacancy, at the interface: its highest hop along [-101] moves 8 atoms at once, by 9.8 Å in all, in a cell only 8.8 Å wide, so its barrier may depend on that width.", "r²SCAN": -0.86, "PBEsol": -0.79, "RPBE": -0.9}, {"member": "coincidence interface of Cu(111) with Ti-terminated TiN(111)", "note": "For Hf in place of Cu, with one Cu vacancy, at the interface: in this narrow cell it can travel through its periodic image, by a closed row of displaced atoms or by leaving a part of itself behind, which is no lone defect's route. Such forms, and the hops whose proposed paths do so, were set aside, though one such form lies 0.09 eV lower in r²SCAN, at the relaxations' settings. ", "r²SCAN": -0.48, "PBEsol": -0.44, "RPBE": -0.43}, {"member": "coincidence interface of Cu(111) with bcc Ta(110)", "note": "For Hf in place of Cu, with one Cu vacancy, at the interface: in this narrow cell it can travel through its periodic image, by a closed row of displaced atoms or by leaving a part of itself behind, which is no lone defect's route. Such forms, and the hops whose proposed paths do so, were set aside, though one such form lies 0.45 eV lower in r²SCAN, at the relaxations' settings. ", "r²SCAN": -0.35, "PBEsol": -0.33, "RPBE": -0.39}], "agreement": {"margin": 0.05, "all methods": {"on_each_member's_sign": {"agree": 7, "disagree": 0}, "on_each_pair's_order": {"agree": 19, "disagree": 0, "too_close_to_tell": 2}}, "PBEsol against r²SCAN": {"on_each_member's_sign": {"agree": 7, "disagree": 0}, "on_each_pair's_order": {"agree": 20, "disagree": 0, "too_close_to_tell": 1}, "mean_difference": 0.04, "mean_absolute_difference_as_percent_of_the_mean_size": 4.2, "mean_absolute_difference_in_changes_between_members_as_percent_of_their_mean_size": 4.0}, "RPBE against r²SCAN": {"on_each_member's_sign": {"agree": 7, "disagree": 0}, "on_each_pair's_order": {"agree": 19, "disagree": 0, "too_close_to_tell": 2}, "mean_difference": 0.0429, "mean_absolute_difference_as_percent_of_the_mean_size": 5.5, "mean_absolute_difference_in_changes_between_members_as_percent_of_their_mean_size": 8.4}}}]}